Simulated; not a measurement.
{"reaction": "WOF4 + GeH4 → WH(O)F3 + GeH3F", "what": "Exchange of ligands in the gas: F on W changes places with H on the Ge of GeH4.", "about": "One reaction of two uncharged molecules in the gas. The first is a precursor for atomic layer or chemical vapour deposition, a fragment of one or the product of its earlier exchanges, and the other a co-reactant, etchant, by-product or radical that it may meet. Such reactions run where doses overlap, and are only analogues of those on a surface. The reaction was listed by rule, so the same pair may react faster in another way, and its molecules may never have been made. Each is taken as a monomer, though some, such as BH3 and many of Al's, dimerise. Formulas show which atoms are joined, and no multiple bonds.", "method": {"program": "PySCF 2.15.1, in Gaussian basis sets with density fitting. Elements beyond Kr have scalar-relativistic core potentials, and lighter ones no relativity.", "search": "The learned potential OrbMol-v2 searched each molecule's shapes, conformers and spins. It sought the path from random guesses with the bonds half made, and by drawing the free molecules together, and followed each saddle down on both sides. Isomers of one complex are taken to interconvert freely.", "structures": "The lowest few forms of each molecule and the lowest path's saddles were relaxed in ωB97X-D3(BJ), in def2-TZVP with def2-SVP on C and H. So were that path's intermediates, and the reactants' complex and the deepest one where the potential binds them by over 34 kJ/mol, in one whole spin. That functional also gave the harmonic vibrations (by finite differences), the dipoles, the Mayer bond orders and the Hirshfeld charges, whose free atoms are spherical, spin-restricted Hartree–Fock ones.", "energies": "Single points on those structures in def2-TZVPD, with no counterpoise correction. ωB97M-V is the main method, and each molecule has the spin that is lowest in it. Open shells are unrestricted, and so is a singlet saddle, pair's complex or molecule with a partly filled d shell, where ωB97X-D3(BJ) finds that lower. Those states were tested for stability only in that functional, from which the others start. The d⁰ molecules of Cr, Ru and Os were tested too, unless a doubt says otherwise, but are taken as open shells only where all four functionals prefer that by 8 kJ/mol or more, since exact exchange favours it. Other singlet molecules are restricted and untested. r²SCAN has no exact exchange, and usually puts barriers too low. Spin–orbit coupling is left out, but for the levels of free O, OH and halogen atoms, which are from separate first-order PBE0 runs in our DFT code.", "CCSD(T)": "On restricted Hartree–Fock orbitals with a frozen core, in def2-TZVPP, plus MP2's change on going to def2-QZVPP. It isn't extrapolated to a complete basis. Transition metals' outer s and p shells, and the d shells of Ga to Br and In to I, are correlated in these valence bases with no counterpoise correction, which overbinds their saddles and complexes (by up to 26 kJ/mol, or 39%, in a few tests in MP2).", "thermal_terms": "Ideal gases at 1 bar, of rigid rotors with unscaled harmonic vibrations, each in one conformer. The entropy of modes under about 100 cm⁻¹ is damped by Grimme's formula. All the methods share these terms.", "rates": "Transition-state theory from the free reactants over each saddle, with Eckart's tunnelling. That is in series with their meeting, as hard spheres 5 Å across, and with the products' parting, by detailed balance with such a meeting (or for a single product, with its falling apart at kT/h). They're forward rates, in the limit of high pressure, with any complex in a steady state. An error of 10 kJ/mol changes one eightfold at 300 °C. The shared entropies' error can be tenfold too, and isn't in the spread."}, "known_errors": ["Against measurements on small molecules, ωB97M-V missed three of our five marks. Its reaction enthalpies are off by 7 kJ/mol on average (8%) in 27 cases with no transition metal, which passed, and by 20 (24%) in 14 with one, which missed. Its 16 rates of abstraction are off threefold on average, which passed. Its 12 other rates are off twentyfold, and their changes between like cases by 106%, which missed. The worst are its only two of transition metals: Ti(NMe2)4 with NH3 is ten million times too slow, for no known reason, and Fe(CO)4 with H2, which changes spin, 20,000 times too fast. Its 20 activation energies are off by 7 kJ/mol (42%), which missed. In that order CCSD(T), which lacks that Ti case, is off by 6%, 16%, elevenfold, eightfold and 21%. Four more cases have no calculated rate. Nearly all the rates are of silanes and germanes, and none is of Mo, W, Ru, Rh or Ir, nor of an exchange between centres, a silylation, an addition to an oxo or a transfer of O.", "In 47 random cases with a rate, most of them small, a separate search from other random starts gave one over ten times higher in 1 (2%), by 300,000 times, and over ten times lower in 2.", "DFT refines only the potential's lowest saddle for a stage, unless that fails. "], "molecules": {"WOF4": {"spin": "singlet", "reacting_bonds": ["W–F 1.85 Å, order 1.02"], "charges_e": ["W +1.01"], "dipole_D": 0.39, "symmetry_number": 4}, "GeH4": {"spin": "singlet", "reacting_bonds": ["Ge–H 1.53 Å, order 0.96"], "charges_e": ["Ge +0.24"], "dipole_D": 0.0, "symmetry_number": 12}, "WH(O)F3": {"spin": "singlet", "reacting_bonds": ["W–H 1.71 Å, order 0.94"], "charges_e": ["W +0.90"], "dipole_D": 0.6, "symmetry_number": 1}, "GeH3F": {"spin": "singlet", "reacting_bonds": ["Ge–F 1.75 Å, order 0.92"], "charges_e": ["Ge +0.41"], "dipole_D": 2.18, "symmetry_number": 3}}, "reaction_enthalpy_at_298_K_kJ_mol": {"ωB97M-V": 76.9, "PW6B95-D3(BJ)": 78.3, "PBE0-D3(BJ)": 81.1, "r²SCAN-D4": 92.7, "CCSD(T)": 80.7, "range": "15.8 kJ/mol, 19% of their mean size", "signs": "agree"}, "of_which_zero_point_kJ_mol": 2.8, "reaction_entropy_at_298_K_J_mol_K": 30.0, "ωB97M-V_reaction_free_energy_at_1_bar_kJ_mol": {"100 °C": 65.6, "200 °C": 62.5, "300 °C": 59.4, "400 °C": 56.4}, "paths": [{"whole_spin": "singlet", "tries": 192, "path": "The lowest found. A lower one may exist.", "stages": [{"saddle_between": "the reactants' complex and the products' complex, by descents in DFT", "imaginary_mode_cm-1": "277i", "enthalpy_over_the_free_reactants_at_298_K_kJ_mol": {"ωB97M-V": 103.0, "PW6B95-D3(BJ)": 100.9, "PBE0-D3(BJ)": 105.0, "r²SCAN-D4": 106.7, "CCSD(T)": 104.8, "range": "5.8 kJ/mol, 6% of their mean size", "signs": "agree"}, "of_which_zero_point_kJ_mol": 6.6, "entropy_at_298_K_J_mol_K": -140.3, "parting": ["W–F 2.10 Å, order 0.42", "Ge–H 1.83 Å, order 0.38"], "forming": ["W–H 1.82 Å, order 0.54", "Ge–F 2.04 Å, order 0.39"], "other_bonds_between_the_two": ["W–Ge 3.13 Å, order 0.17"], "charge_on_the_first_reactants_atoms_e": -0.18, "structure_Å": "W 0.00 0.00 0.00; F 1.75 0.58 0.13; F -1.74 -0.11 -0.64; F 0.35 0.42 -2.03; F 0.41 -1.77 -0.33; O -0.38 0.11 1.63; Ge -0.24 2.37 -2.03; H 1.19 2.89 -2.07; H -0.90 1.96 -3.35; H -1.19 3.39 -1.36; H -0.30 1.77 -0.30"}], "lowest_complexes_found": [{"what": "the products' complex", "enthalpy_over_the_free_reactants_at_298_K_kJ_mol": {"ωB97M-V": 25.2, "PW6B95-D3(BJ)": 30.4, "PBE0-D3(BJ)": 39.4, "r²SCAN-D4": 44.5, "range": "19.3 kJ/mol, 55% of their mean size", "signs": "agree"}, "entropy_at_298_K_J_mol_K": -116.1, "parting": ["W–F 2.37 Å, order 0.17", "Ge–H 3.83 Å, order 0.00"], "forming": ["W–H 1.72 Å, order 0.94", "Ge–F 1.80 Å, order 0.72"], "charge_on_the_first_reactants_atoms_e": -0.24}]}], "rates": {"°C": [100, 200, 300, 400], "log10_rate_constant_cm3_per_molecule_and_s": {"ωB97M-V": [-28.2, -25.0, -22.9, -21.4], "PW6B95-D3(BJ)": [-27.9, -24.8, -22.7, -21.2], "PBE0-D3(BJ)": [-28.5, -25.2, -23.1, -21.5], "r²SCAN-D4": [-28.7, -25.4, -23.2, -21.7], "CCSD(T)": [-28.4, -25.2, -23.1, -21.5], "range": [0.8, 0.6, 0.5, 0.5]}, "ωB97M-V_log10_chance_per_collision": [-18.6, -15.5, -13.4, -12.0], "ωB97M-V_limited_at_300_°C_by": "a saddle", "ωB97M-V_tunnelling_factor_at_the_highest_saddle": [1.1, 1.0, 1.0, 1.0]}, "run_times": ["search over shapes, conformers and spins, with the learned potential OrbMol-v2, 4 runs (5 to 6 atoms): 10 to 19 s each on 4 vCPUs (AMD EPYC, Intel Xeon).", "ωB97X-D3(BJ) relaxations and vibrations, and single points in four functionals, in PySCF, 2 runs (6 atoms): 139 to 185 s each on 8 vCPUs (AMD EPYC, Intel Xeon).", "ωB97X-D3(BJ) relaxations and vibrations, and single points in four functionals, in PySCF, 2 runs (5 atoms): 24 to 65 s each on 4 vCPUs (AMD EPYC, Intel Xeon).", "search for a reaction's path, with the learned potential OrbMol-v2, 2 runs (11 atoms): 230 to 305 s each on 16 vCPUs (AMD EPYC, Intel Xeon).", "ωB97X-D3(BJ) saddle search and vibrations, and single points in four functionals, in PySCF (11 atoms): 2,224 s on 8 vCPUs (AMD EPYC).", "ωB97X-D3(BJ) relaxation of a complex, its vibrations, and single points in four functionals, in PySCF (11 atoms): 1,129 s on 8 vCPUs (AMD EPYC).", "CCSD(T) in a triple-zeta basis, and MP2 in that and a quadruple-zeta one, in PySCF (11 atoms): 2,849 s on 16 vCPUs (AMD EPYC).", "CCSD(T) in a triple-zeta basis, and MP2 in that and a quadruple-zeta one, in PySCF, 2 runs (6 atoms): 277 to 486 s each on 8 vCPUs (AMD EPYC).", "CCSD(T) in a triple-zeta basis, and MP2 in that and a quadruple-zeta one, in PySCF, 2 runs (5 atoms): 44 to 47 s each on 4 vCPUs (AMD EPYC, Intel Xeon)."]}